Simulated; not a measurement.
{"material": "Cmcm SnSe(010) on F-43m CdS(100)", "family": "junctions of semiconductors and insulators", "design": {"substrate": "CdS F-43m", "film": "SnSe Cmcm", "fit": 1}, "method": "One abrupt interface between two stoichiometric slabs in vacuum, at 0 K, with the film strained to the substrate. Indices are on the axes of each space group's standard setting. Each crystal was relaxed beforehand in r²SCAN+rVV10 in VASP. The learned potential PET-MAD ranked its faces and endings, and with D3 chose the arrangement, and but for magnetic metals and some other magnets set the film's thinning and inner displacements and each slab's far face, which DFT holds as they are. r²SCAN+rVV10 in our DFT code (PAW, 480 eV, dipole correction) relaxed up to 6 Å on each side of the interface, and the same atoms of each slab alone, for up to three pairs of endings. The values are those of the pair with the highest work of separation less the cost of its two cuts, which is the potential's less what the bare slabs gain in DFT. Band edges are those of the unstrained bulk crystals in HSE06, plus any spin–orbit shift from r²SCAN in VASP, lined up by the atoms' potentials in each slab's middle, and followed to the interface along any field there.", "check_against_measurements": {"summary": "The valence offsets were compared with published measurements on 103 pairs, whatever face was measured, and the conduction offsets on 40, many of them derived from measured gaps. They were 0.91 and 0.93 eV off (root mean square). Half of the valence offsets were within 0.38 eV, but 19 missed by over 1 eV, and the worst by 3.9 eV. Sorted afterwards, those with a face that is said to be made neutral by a partly filled plane, or with a warning of a field, did no better than predicting no change, and those with a gap of over 6 eV were about 1.2 eV off. The work and the dipole are unchecked. About a fifth of the library was added after this comparison: most of its magnets, ordered alloys and semimetals, every crystal of over 24 atoms, and those with Pr, Nd or a noble gas.", "properties": {"valence offset": {"bar": "missed, with a mean error in a change of 0.92 eV, against a bar of 0.35 and 1.76 for predicting no change", "least_change_taken_as_resolved": "0.95 eV"}, "conduction offset": {"bar": "missed, with a mean error in a change of 0.70 eV, against a bar of 0.35 and 1.42 for predicting no change", "least_change_taken_as_resolved": "0.95 eV"}}}, "known_limit": "Our DFT code often warns that a k-mesh, which is shifted off Γ, lacks the crystal's symmetry. For 107 bulk crystals with that warning, the HSE06 gaps were within 0.1 eV of VASP's. Its effect on the slabs is untested.", "warnings": ["Nothing tests how far the two crystals would react in time, or whether this interface could be grown. Other faces, endings or oxygen contents can give very different values."], "caution": "Some of these results are doubtful; see the notes after them.", "substrate": {"formula": "CdS", "space_group": "F-43m", "lattice_lengths_A": [5.862, 5.862, 5.862], "face": "(100)", "cells_in_the_ending": 2, "outer_planes_before_relaxing": "Cd, S₂ at 1.5 Å, Cd₂ at 2.9 Å", "on_the_relaxed_bare_face": "each element's outermost atom lies at a depth of 0.0 Å for Cd and 0.2 Å for S", "hse06_gap_eV": 2.11, "r2scan_rvv10_gap_without_spin_orbit_coupling_eV": 1.5, "spin_orbit_coupling_included": true, "bare_ionisation_energy_eV": 6.21, "bare_electron_affinity_eV": 4.1}, "film": {"formula": "SnSe", "space_group": "Cmcm", "lattice_lengths_A": [4.255, 11.738, 4.228], "face": "(010)", "cells_in_the_ending": 1, "outer_planes_before_relaxing": "SnSe, SnSe at 2.8 Å", "on_the_relaxed_bare_face": "each element's outermost atom lies at a depth of 0.0 Å for Sn and 0.3 Å for Se", "note": "The lattice lengths are the unstrained crystal's, and the bare levels the strained film's.", "hse06_gap_eV": 0.49, "r2scan_rvv10_gap_without_spin_orbit_coupling_eV": 0.32, "spin_orbit_coupling_included": true, "bare_ionisation_energy_eV": 4.38, "bare_electron_affinity_eV": 3.89}, "fit": "2 cells of SnSe(010) on 2 of CdS(100), with [10-1] along [001], in 34.4 Å² and 64 atoms; the film is strained by −2.0% and −2.6% in the plane and +1.2% along its normal", "values": {"valence_offset_eV": 1.33, "conduction_offset_eV": -0.29, "work_of_separation_J_per_m2": 0.5, "shortest_distance_across_A": 2.85, "interface_dipole_eV": -0.5, "alignment": "straddling (type I), with the lower conduction edge in SnSe and the higher valence edge in SnSe"}, "standard_errors": {}, "definitions": {"valence_offset_eV": "The film's valence edge less the substrate's.", "conduction_offset_eV": "The film's conduction edge less the substrate's.", "work_of_separation_J_per_m2": "The energy to part the interface into two relaxed slabs, with the film still strained.", "shortest_distance_across_A": "The shortest distance between an atom of the substrate and one of the film.", "interface_dipole_eV": "How far joining raises the film's levels against the substrate's, from where a common vacuum level puts them."}, "search": ["the learned potential PET-MAD, with D3's dispersion, relaxed 32 placings of 2 pairs of endings, and has a work of separation of 0.50 J/m² for this one", "CdS(100) is made neutral by a partly filled outer plane, and ends, before relaxing and in 2 cells of its face, in Cd, S₂ at 1.5 Å, Cd₂ at 2.9 Å", "SnSe ends, before relaxing and in one cell of its face, in SnSe, SnSe at 2.8 Å"], "other_endings": ["in the same DFT with CdS ending in S, Cd₂ at 1.5 Å, S₂ at 2.9 Å, which ranks 0.50 J/m² behind: valence offset +2.08 eV, conduction offset +0.46 eV, dipole −1.37 eV and work of separation 0.30 J/m², with a bare ionisation energy of 7.83 eV for CdS and Sn–S nearest across (its joined cell's furthest atom, of S, moved 0.47 Å; less sure, for charge in r²SCAN's own bands)"], "bonding": "shortest distance across 2.85 Å (Se–Cd, the film's atom first); contacts within 1.17 times their covalent radii and 0.7 Å of both atoms' shortest: Se–Cd 2.9 per nm² at 2.85 Å", "structure": {"cell_A": [[4.145, 4.145, 0.0], [-4.145, 4.145, 0.0], [0.0, 0.0, 60.48]], "symbols": "Cd S S Cd Cd S S Cd Cd S S Cd Cd S S Cd Cd S S Cd Cd S S Cd Cd S S Cd Cd S S Cd Sn Se Se Sn Sn Se Se Sn Sn Se Se Sn Sn Se Se Sn Sn Se Se Sn Sn Se Se Sn Sn Se Se Sn Sn Se Se Sn", "substrate_atoms": 32, "positions_from_the_learned_potential_A": [[0.0, 8.28, 7.86], [1.82, 4.14, 8.07], [-1.82, 4.14, 8.07], [-2.07, 6.21, 9.56], [2.07, 6.22, 9.56], [0.0, 2.06, 11.04], [-0.0, 6.23, 11.04], [-0.0, 0.0, 12.49], [-0.0, 4.15, 12.49], [2.07, 4.15, 13.96], [-2.07, 4.15, 13.96], [-2.07, 6.22, 15.42], [-2.07, 2.07, 15.42], [-0.0, 2.07, 16.89], [-0.0, 6.22, 16.89], [-4.15, 4.15, 18.35], [0.0, 4.15, 18.35], [2.07, 4.15, 19.82], [-2.07, 4.15, 19.82], [2.07, 2.07, 21.28], [-2.07, 2.07, 21.28], [-0.0, 2.07, 22.75], [-0.0, 6.22, 22.75], [-4.15, 4.15, 24.22], [0.0, 4.15, 24.22], [2.06, 4.15, 25.67], [-2.06, 4.14, 25.67], [2.05, 2.07, 27.13], [2.05, 6.2, 27.14], [-0.01, 1.84, 28.63], [-0.01, 6.47, 28.6], [-0.06, 4.17, 29.14], [-2.33, 3.6, 52.62], [-0.25, 1.53, 52.3], [-2.32, 3.61, 49.89], [-0.28, 1.52, 49.58], [-0.24, 3.61, 46.64], [1.84, 5.69, 46.33], [-0.24, 3.61, 43.91], [1.83, 5.68, 43.6], [-2.31, 3.61, 40.7], [-0.23, 1.54, 40.39], [-2.31, 3.61, 37.97], [-0.24, 1.54, 37.66], [-0.34, 4.05, 34.75], [-2.31, 5.95, 34.38], [-0.33, 3.74, 31.96], [1.72, 6.02, 31.63], [1.82, 3.6, 52.62], [-0.25, 5.68, 52.3], [1.83, 3.61, 49.89], [-0.28, 5.67, 49.58], [-0.24, 7.75, 46.64], [-2.31, 5.69, 46.33], [-0.24, 7.76, 43.91], [-2.31, 5.68, 43.6], [1.83, 3.61, 40.7], [-0.23, 5.69, 40.39], [1.84, 3.61, 37.97], [-0.24, 5.68, 37.66], [3.77, 3.95, 34.7], [1.76, 5.87, 34.39], [-0.24, 8.0, 32.0], [1.63, 1.75, 31.59]], "relaxed_positions_A": [[0.0, 8.28, 7.86], [1.82, 4.14, 8.07], [-1.82, 4.14, 8.07], [-2.07, 6.21, 9.56], [2.07, 6.22, 9.56], [0.0, 2.06, 11.04], [-0.0, 6.23, 11.04], [0.0, 0.0, 12.49], [0.0, 4.15, 12.49], [2.07, 4.15, 13.96], [-2.07, 4.15, 13.96], [-2.07, 6.22, 15.42], [-2.07, 2.07, 15.42], [0.0, 2.07, 16.89], [0.0, 6.22, 16.89], [-4.15, 4.15, 18.35], [0.0, 4.15, 18.35], [2.07, 4.15, 19.82], [-2.07, 4.15, 19.82], [2.07, 2.07, 21.28], [-2.07, 2.07, 21.28], [0.0, 2.07, 22.75], [0.0, 6.22, 22.75], [-4.15, 4.15, 24.22], [0.0, 4.15, 24.22], [2.06, 4.13, 25.67], [-2.06, 4.13, 25.67], [2.04, 2.06, 27.13], [2.04, 6.19, 27.14], [-0.03, 1.79, 28.62], [-0.03, 6.44, 28.62], [-0.07, 4.12, 29.14], [-2.32, 3.81, 52.58], [-0.24, 1.74, 52.26], [-2.31, 3.82, 49.86], [-0.27, 1.73, 49.55], [-0.23, 3.82, 46.61], [1.85, 5.89, 46.29], [-0.23, 3.82, 43.88], [1.84, 5.89, 43.56], [-2.3, 3.82, 40.66], [-0.22, 1.75, 40.35], [-2.3, 3.82, 37.94], [-0.23, 1.74, 37.62], [-0.32, 4.03, 34.76], [-2.3, 5.96, 34.4], [-0.28, 3.8, 31.96], [1.76, 6.03, 31.67], [1.83, 3.81, 52.58], [-0.24, 5.88, 52.26], [1.84, 3.82, 49.86], [-0.27, 5.87, 49.55], [-0.23, 7.96, 46.61], [-2.3, 5.89, 46.29], [-0.23, 7.96, 43.88], [-2.3, 5.89, 43.56], [1.84, 3.82, 40.66], [-0.22, 5.89, 40.35], [1.85, 3.82, 37.94], [-0.23, 5.89, 37.62], [3.8, 3.92, 34.72], [1.8, 5.91, 34.41], [-0.23, 8.01, 32.02], [1.68, 1.77, 31.64]], "largest_force_eV_per_A": 0.058}, "notes_on_the_results": {"warnings": ["CdS's bare levels, and so the dipole, are those of its partly filled plane, and may be far from a real surface's. So may the line-up, where the crystals hardly bond.", "Alone, the slab of CdS has rearranged, moving an atom of Cd by 1.2 Å, much as in the joined cell. Its bare levels are that slab's, and the work is measured against it."]}, "run_times": ["structure search with the learned potential PET-MAD and D3 (64 atoms): 93 s on 16 vCPUs (AMD EPYC).", "r²SCAN+rVV10 potentials and edges of a bulk crystal in our DFT code, 2 runs (2 to 4 atoms): 6 to 13 s each on 16 vCPUs (AMD EPYC, Intel Xeon).", "HSE06 band edges of a bulk crystal in our DFT code, 2 runs (2 to 4 atoms): 7 to 9 s each on 16 vCPUs (AMD EPYC, Intel Xeon).", "r²SCAN+rVV10 relaxation of a slab in our DFT code, 5 runs (32 to 64 atoms): 49 to 375 s each on 16 vCPUs (Intel Xeon).", "r²SCAN+rVV10 single point of a slab in our DFT code, 5 runs (32 to 64 atoms): 25 to 263 s each on 16 vCPUs (AMD EPYC, Intel Xeon)."]}